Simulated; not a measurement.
{"property": "nucleation of a metal on a surface: a small cluster, flat against heaped", "metal": "Sb", "atoms": 4, "substrate": "bare GaAs(110)", "series": ["Sb clusters on bare GaAs(110), by the number of atoms", "Clusters of 4 atoms on bare GaAs(110), by the metal", "Clusters of 4 Sb atoms, by the substrate"], "slab": "The slab was cut from the bulk crystal, with 5 atomic layers and a bare, relaxed back. The lowest 2 are held. Its cell has 60 atoms.", "method": "Plane-wave PAW DFT, with a dipole correction, a 2×2 k-mesh shifted off Γ and 0.03 eV of Gaussian smearing, from which the energies are extrapolated to none. r²SCAN+rVV10 (cutoff 450 eV) chose the structures. PBEsol (420 eV) and rev-vdW-DF2 (420 eV) relaxed those again wherever they give a value, with no wider search. All are on r²SCAN+rVV10's lattice. HSE06+D3(BJ) (420 eV) gives single points on r²SCAN+rVV10's structures. In the DFT code each final energy had a search for lower electronic states with collinear spins, which doesn't try every magnetic order. There is no spin–orbit, zero-point or thermal term, and no vibrations were calculated. The free atom is in each method's lowest state, which needn't be the real atom's.", "search": "The learned potentials PET-MAD-S v1.6.0 and PET-OMat-S v1.0.0 (with D3) and a third one relaxed 490 random, grown and altered starts, and any that split or came within 4.3 Å of its periodic image was dropped. r²SCAN+rVV10 at 450 eV on a 1×1 k-mesh shifted off Γ began to relax 18 of their low structures, and went on with 5, of which 3 had the full settings. A potential also chose some of the relaxations' steps, but every structure here ends on DFT's own forces (at most 0.06 eV/Å, or 0.08 in the other relaxed methods).", "definitions": "A cluster is heaped if an atom sits on top of others, or stands over 1.2 Å above one and clearly further from the slab, so an upright one counts. Any other is called flat, and can be tilted, puckered or even three-dimensional. Either may be a saddle. One under which a bond of the slab has parted counts apart, as reacted. Reactions, alloying and defects weren't searched for. But for their difference, the energies are of the lower of flat and heaped, and a positive binding is a gain.", "known_errors": "This method missed our own marks against measurements. In r²SCAN+rVV10, dimers' binding on metals had a median error of 47% (0.09 eV; always guessing the measured median gives 34%), too strong in 6 of 14, with the right sign in 10 of 11 changes over 0.1 eV. Lone atoms' binding, nearly all on metals, had a median error of 26% (0.53 eV; always guessing the measured median gives 15%), too strong in 21 of 26, with the right sign in 48 of 62 changes over 0.1 eV. Whether the flat cluster of six is the lower gave the observed wetting in 50 of 59 pairs, and wrongly said 'wets' in 9 and 'does not wet' in 0, while guessing that metals alone are wetted gets 50. No nitride, silica or passivated face was among these. A search of twice the effort from another seed, on 25 random pairs of this sort, ended over 0.1 eV lower for 8 of 129 structures and as much higher for 1 (by at most 1.2 eV, or 11% of that one's binding against free atoms). It found 6 forms that the first hadn't, and missed 3. With a denser mesh (and a metal one layer thicker) or a wider sheet, the binding per atom of 12 clusters of four against free atoms moved by at most 0.09 eV (2%). Heaped less flat moved by at most 0.11 eV (10% of its mean size), but for one case whose new search missed the lowest heap, by 2.0 eV.", "energies_eV": {"heaped less flat, for the whole cluster (positive if flat is lower)": {"r²SCAN+rVV10": 0.75, "PBEsol": 0.63, "rev-vdW-DF2": 0.65, "HSE06+D3(BJ)": 0.8}, "binding per atom, against lone adatoms": {"r²SCAN+rVV10": 0.9, "PBEsol": 0.85, "rev-vdW-DF2": 0.82, "HSE06+D3(BJ)": 0.96}, "binding of the last atom, against a lone adatom": {"r²SCAN+rVV10": 1.74, "PBEsol": 1.74, "rev-vdW-DF2": 1.73}, "binding per atom, against free atoms": {"r²SCAN+rVV10": 2.81, "PBEsol": 3.07, "rev-vdW-DF2": 2.92, "HSE06+D3(BJ)": 3.04}, "binding against two clusters, of 2 and 2 atoms": {"r²SCAN+rVV10": 1.89, "PBEsol": 1.67, "rev-vdW-DF2": 1.71, "HSE06+D3(BJ)": 2.02}}, "agreement_on_the_sign": {"heaped less flat, for the whole cluster (positive if flat is lower)": "all 4 methods agree", "binding per atom, against lone adatoms": "all 4 methods agree"}, "structures_in_r²SCAN+rVV10": {"surface_cell_ang": [[11.98, 0.0], [0.0, 11.3]], "flat": {"shape": "planar", "raised_atoms": 0, "distances_between_neighbours_ang": [2.89, 2.9, 2.92], "each_atom's_nearest_in_the_slab_ang": ["Ga 2.64", "Ga 2.77, As 2.78", "As 2.69, Ga 2.82", "As 2.63"], "heights_over_the_clean_slab's_highest_atom_but_H_ang": [2.18, 1.57, 1.56, 2.03], "largest_move_of_a_slab_atom_but_H_ang": 0.92, "bader_charge_e": 0.22, "atoms'_Hirshfeld_moments_muB": [0.0, 0.0, 0.0, 0.0], "moment_of_the_cell_muB": 0.0, "highest_filled_and_lowest_empty_level_on_the_mesh_from_the_vacuum_eV": [-5.33, -3.86], "binding_within_the_cluster_lifted_off_and_frozen_eV": 5.65, "binding_of_that_frozen_cluster_to_the_slab_eV": 5.58, "distance_to_its_periodic_image_ang": 7.2, "atoms_from_its_middle_ang": ["Sb 0.48 -1.36 0.35", "Sb -2.01 -2.70 -0.27", "Sb 2.04 2.67 -0.27", "Sb -0.51 1.38 0.19"], "nearest_slab_atoms_ang": ["As -1.05 0.73 -2.30", "Ga 0.93 -0.70 -2.17", "As 2.83 0.89 -2.13", "Ga -2.98 -0.80 -2.04", "As -1.00 -4.71 -1.90", "Ga 1.34 4.82 -1.96"]}, "heaped": {"shape": "three-dimensional", "raised_atoms": 1, "distances_between_neighbours_ang": [2.86, 2.89, 2.89, 2.9], "each_atom's_nearest_in_the_slab_ang": ["As 2.60", "Ga 2.66, Ga 2.87", "As 2.65", "Ga 3.82"], "heights_over_the_clean_slab's_highest_atom_but_H_ang": [1.33, 1.71, 1.94, 3.2], "largest_move_of_a_slab_atom_but_H_ang": 0.78, "bader_charge_e": 0.18, "atoms'_Hirshfeld_moments_muB": [0.0, 0.0, 0.0, 0.0], "moment_of_the_cell_muB": 0.0, "highest_filled_and_lowest_empty_level_on_the_mesh_from_the_vacuum_eV": [-5.11, -3.7], "binding_within_the_cluster_lifted_off_and_frozen_eV": 6.43, "binding_of_that_frozen_cluster_to_the_slab_eV": 4.06, "distance_to_its_periodic_image_ang": 6.9, "atoms_from_its_middle_ang": ["Sb 0.75 1.80 -0.72", "Sb 1.03 -2.63 -0.34", "Sb -1.99 1.12 -0.10", "Sb 0.20 -0.28 1.16"], "nearest_slab_atoms_ang": ["As 1.18 0.09 -2.63", "As -2.58 -0.34 -2.23", "Ga -0.48 -1.70 -2.32", "Ga 3.01 -1.49 -2.07"]}}, "states_in_HSE06+D3(BJ)": {"flat": {"moment_of_the_cell_muB": 0.0, "highest_filled_and_lowest_empty_level_on_the_mesh_from_the_vacuum_eV": [-5.51, -3.66]}, "heaped": {"moment_of_the_cell_muB": 0.0, "highest_filled_and_lowest_empty_level_on_the_mesh_from_the_vacuum_eV": [-5.27, -3.52]}, "clean slab": {"band_edges_from_the_vacuum_on_a_2x2_mesh_through_Gamma_eV": [-5.33, -4.0]}, "D3's_part_of_heaped_less_flat_which_can_jump_with_coordination_eV": 0.08}, "lone_adatom": {"binding_against_the_free_atom_eV": {"r²SCAN+rVV10": 1.91, "PBEsol": 2.22, "rev-vdW-DF2": 2.1, "HSE06+D3(BJ)": 2.08}, "in_r²SCAN+rVV10": {"each_atom's_nearest_in_the_slab_ang": ["As 2.75, Ga 2.88, Ga 2.88"], "heights_over_the_clean_slab's_highest_atom_but_H_ang": [1.02], "largest_move_of_a_slab_atom_but_H_ang": 0.42, "bader_charge_e": 0.05, "atoms'_Hirshfeld_moments_muB": [0.6], "moment_of_the_cell_muB": 1.0, "highest_filled_and_lowest_empty_level_on_the_mesh_from_the_vacuum_eV": [-5.18, -4.4]}}, "free_atom's_unpaired_electrons": {"r²SCAN+rVV10": 3.0, "PBEsol": 3.0, "rev-vdW-DF2": 3.0, "HSE06+D3(BJ)": 3.0}, "clean_slab_in_r²SCAN+rVV10": {"band_edges_from_the_vacuum_on_a_2x2_mesh_through_Gamma_eV": [-5.17, -4.16]}, "other_runs": "Those of the lone adatom, the clean slab and the other references are in this pair's record of two atoms, and each smaller cluster's in its own.", "run_times": ["relaxations with a learned potential, and not DFT, 5 runs (64 atoms): 1 to 12 s each on one shared H100.", "search for a cluster's structures on the learned potential PET-MAD-S v1.6.0 (64 atoms): 262 s on 8 vCPUs (AMD EPYC).", "search for a cluster's structures on the learned potential PET-OMat-S v1.0.0 (64 atoms): 289 s on 8 vCPUs (AMD EPYC).", "r²SCAN+rVV10 points of a first look at a cluster, in the DFT code, 9 runs (64 atoms): 105 to 537 s each on 8 vCPUs (AMD EPYC, AMD EPYC 9755, Intel Xeon).", "r²SCAN+rVV10 points of a first look at a cluster (first steps chosen on PET-MAD-S v1.6.0, corrected to them), in the DFT code, 5 runs (64 atoms): 113 to 466 s each on 8 vCPUs (AMD EPYC, Intel Xeon).", "r²SCAN+rVV10 points of a first look at a cluster (first steps chosen on PET-OMat-S v1.0.0, corrected to them), in the DFT code, 4 runs (64 atoms): 104 to 433 s each on 8 vCPUs (AMD EPYC, Intel Xeon).", "r²SCAN+rVV10 points that relax a cluster (first steps chosen on PET-MAD-S v1.6.0, corrected to them), in the DFT code (64 atoms): 54 s on 8 vCPUs (AMD EPYC).", "r²SCAN+rVV10 points that relax a cluster, with the search for lower states, in the DFT code, 2 runs (64 atoms): 169 to 268 s each on 16 vCPUs (AMD EPYC, Intel Xeon).", "r²SCAN+rVV10 points that relax a cluster, with the search for lower states (first steps chosen on PET-OMat-S v1.0.0, corrected to them), in the DFT code (64 atoms): 327 s on 16 vCPUs (Intel Xeon).", "PBEsol points that relax a cluster, with the search for lower states, in the DFT code (64 atoms): 87 s on 16 vCPUs (AMD EPYC).", "rev-vdW-DF2 points that relax a cluster, with the search for lower states, in the DFT code (64 atoms): 118 s on 16 vCPUs (AMD EPYC).", "HSE06+D3(BJ) single point of a cluster on its slab, with the search for lower states, in the DFT code, 2 runs (64 atoms): 819 to 928 s each on 32 vCPUs (AMD EPYC).", "r²SCAN+rVV10 single points of a cluster lifted off its slab, with the search for lower states, in the DFT code, 2 runs (4 atoms): 101 to 303 s each on 8 vCPUs (AMD EPYC, Intel Xeon).", "PBEsol points that relax a cluster, with the search for lower states (first steps chosen on PET-OMat-S v1.0.0, corrected to them), in the DFT code (64 atoms): 194 s on 16 vCPUs (Intel Xeon).", "rev-vdW-DF2 points that relax a cluster, with the search for lower states (first steps chosen on PET-OMat-S v1.0.0, corrected to them), in the DFT code (64 atoms): 143 s on 16 vCPUs (Intel Xeon)."]}